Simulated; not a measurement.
{"material": "I-42d AgInS₂(110) on Pm-3m TlBr(110)", "family": "junctions of semiconductors and insulators", "design": {"substrate": "TlBr", "film": "AgInS2", "fit": 1}, "method": "One abrupt interface between two stoichiometric slabs in vacuum, at 0 K, with the film strained to the substrate. Indices are on the axes of each space group's standard setting. Each crystal was relaxed beforehand in r²SCAN+rVV10 in VASP. The learned potential PET-MAD ranked its faces and endings, and with D3 chose the arrangement, and but for magnetic metals and some other magnets set the film's thinning and inner displacements and each slab's far face, which DFT holds as they are. r²SCAN+rVV10 in our DFT code (PAW, 480 eV, dipole correction) relaxed up to 6 Å on each side of the interface, and the same atoms of each slab alone, for up to three pairs of endings. The values are those of the pair with the highest work of separation less the cost of its two cuts, which is the potential's less what the bare slabs gain in DFT. Band edges are those of the unstrained bulk crystals in HSE06, plus any spin–orbit shift, lined up by the atoms' potentials in each slab's middle, and followed to the interface along any field there. The spin–orbit shifts of TlBr are HSE06's own, on that build. They're how far the whole zone's edges move, against the mean potential, when the coupling is turned on. The spin–orbit shifts of AgInS₂ are from r²SCAN in VASP. For AgInS₂, VASP's first run ended with a residual of over 0.02 in its density, so the shifts are a second's, which left the kinetic energy's density unmixed.", "check_against_measurements": {"summary": "The valence offsets were compared with published measurements on 103 pairs, whatever face was measured, and the conduction offsets on 40, many of them derived from measured gaps. They were 0.91 and 0.93 eV off (root mean square). Half of the valence offsets were within 0.38 eV, but 19 missed by over 1 eV, and the worst by 3.9 eV. Sorted afterwards, those with a face that is said to be made neutral by a partly filled plane, or with a warning of a field, did no better than predicting no change, and those with a gap of over 6 eV were about 1.2 eV off. The work and the dipole are unchecked. About a fifth of the library was added after this comparison: most of its magnets, ordered alloys and semimetals, every crystal of over 24 atoms, and those with Pr, Nd or a noble gas.", "properties": {"valence offset": {"bar": "missed, with a mean error in a change of 0.92 eV, against a bar of 0.35 and 1.76 for predicting no change", "least_change_taken_as_resolved": "0.95 eV"}, "conduction offset": {"bar": "missed, with a mean error in a change of 0.70 eV, against a bar of 0.35 and 1.42 for predicting no change", "least_change_taken_as_resolved": "0.95 eV"}}}, "known_limit": "Our DFT code often warns that a k-mesh, which is shifted off Γ, lacks the crystal's symmetry. For 107 bulk crystals with that warning, the HSE06 gaps were within 0.1 eV of VASP's. Its effect on the slabs is untested.", "warnings": ["Nothing tests how far the two crystals would react in time, or whether this interface could be grown. Other faces, endings or oxygen contents can give very different values."], "caution": "Some of these results are doubtful; see the notes after them.", "substrate": {"formula": "TlBr", "space_group": "Pm-3m", "lattice_lengths_A": [3.952, 3.952, 3.952], "face": "(110)", "cells_in_the_ending": 1, "outer_planes_before_relaxing": "TlBr, TlBr at 2.8 Å", "on_the_relaxed_bare_face": "each element's outermost atom lies at a depth of 0.0 Å for Br and 0.1 Å for Tl", "hse06_gap_eV": 1.81, "r2scan_rvv10_gap_without_spin_orbit_coupling_eV": 2.19, "spin_orbit_coupling_included": true, "bare_ionisation_energy_eV": 5.91, "bare_electron_affinity_eV": 4.1}, "film": {"formula": "AgInS2", "space_group": "I-42d", "lattice_lengths_A": [5.877, 5.877, 11.228], "face": "(110)", "cells_in_the_ending": 1, "outer_planes_before_relaxing": "AgInS₂, AgInS₂ at 2.1 Å", "on_the_relaxed_bare_face": "each element's outermost atom lies at a depth of 0.0 Å for S, 1.0 Å for In and 1.2 Å for Ag", "note": "The lattice lengths are the unstrained crystal's, and the bare levels the strained film's.", "hse06_gap_eV": 1.46, "r2scan_rvv10_gap_without_spin_orbit_coupling_eV": 0.78, "spin_orbit_coupling_included": true, "bare_ionisation_energy_eV": 6.38, "bare_electron_affinity_eV": 4.92}, "fit": "1 cell of AgInS₂(110) on 2 of TlBr(110), with [1-1-1] along [1-11], in 44.2 Å² and 72 atoms; the film is strained by −0.4% and −4.9% in the plane and +2.7% along its normal", "values": {"valence_offset_eV": 0.45, "conduction_offset_eV": 0.1, "work_of_separation_J_per_m2": 0.52, "shortest_distance_across_A": 2.69, "interface_dipole_eV": 0.92, "alignment": "between types I and II, as the two conduction edges are nearly level"}, "standard_errors": {}, "definitions": {"valence_offset_eV": "The film's valence edge less the substrate's.", "conduction_offset_eV": "The film's conduction edge less the substrate's.", "work_of_separation_J_per_m2": "The energy to part the interface into two relaxed slabs, with the film still strained.", "shortest_distance_across_A": "The shortest distance between an atom of the substrate and one of the film.", "interface_dipole_eV": "How far joining raises the film's levels against the substrate's, from where a common vacuum level puts them."}, "search": ["the learned potential PET-MAD, with D3's dispersion, relaxed 32 placings, and has a work of separation of 0.51 J/m² for this one", "TlBr ends, before relaxing and in one cell of its face, in TlBr, TlBr at 2.8 Å", "AgInS₂ ends, before relaxing and in one cell of its face, in AgInS₂, AgInS₂ at 2.1 Å"], "other_endings": [], "bonding": "shortest distance across 2.69 Å (In–Br, the film's atom first); contacts within 1.17 times their covalent radii and 0.7 Å of both atoms' shortest: In–Br 2.3 per nm² at 2.69 Å, S–Tl 2.3 per nm² at 2.88 Å", "structure": {"cell_A": [[3.952, 5.589, 0.0], [-3.952, 5.589, 0.0], [0.0, 0.0, 56.0]], "symbols": "Tl Br Tl Br Tl Br Tl Br Tl Br Tl Br Tl Br Tl Br Tl Br Tl Br Tl Br Tl Br Tl Br Tl Br S Ag In S S Ag In S S Ag In S S Ag In S S Ag In S S Ag In S S Ag In S S Ag In S S Ag In S S Ag In S S Ag In S", "substrate_atoms": 28, "positions_from_the_learned_potential_A": [[-0.02, 5.58, 7.16], [1.96, 2.8, 7.17], [-0.01, 2.8, 9.91], [1.97, 5.59, 9.91], [0.0, 0.0, 12.79], [1.98, 2.79, 12.79], [-0.0, 2.79, 15.58], [-1.98, 5.59, 15.58], [0.0, 0.0, 18.37], [1.98, 2.79, 18.37], [-0.05, 2.78, 21.19], [-1.93, 5.63, 21.12], [0.02, 0.05, 23.92], [2.02, 3.01, 24.7], [3.94, 5.58, 7.16], [1.96, 8.39, 7.17], [-0.01, 8.39, 9.91], [-1.99, 5.59, 9.91], [-0.0, 5.59, 12.79], [-1.98, 2.79, 12.79], [-0.0, 8.38, 15.58], [1.98, 5.59, 15.58], [-0.0, 5.59, 18.37], [1.98, 8.38, 18.37], [0.08, 8.4, 21.21], [1.94, 5.53, 21.17], [-0.02, 5.58, 24.05], [-1.97, 2.8, 23.99], [-0.1, 0.6, 48.84], [-2.25, 7.35, 47.68], [1.96, 7.15, 47.81], [-0.15, 6.05, 48.3], [-2.24, 3.38, 46.21], [-0.12, 10.81, 46.52], [-0.23, 4.78, 46.21], [1.9, 3.55, 46.04], [-0.15, 6.17, 44.15], [1.87, 7.71, 44.01], [-2.08, 7.67, 44.06], [-0.08, 0.57, 44.09], [1.86, 3.41, 42.0], [-0.13, 4.98, 41.96], [-0.13, 10.48, 41.95], [-2.12, 3.43, 41.89], [-0.14, 0.63, 39.87], [-2.1, 7.78, 39.8], [1.84, 7.69, 39.81], [-0.12, 6.21, 39.76], [-2.09, 3.41, 37.73], [-0.13, 10.57, 37.69], [-0.13, 4.9, 37.68], [1.83, 3.43, 37.62], [-0.14, 6.22, 35.6], [1.85, 7.78, 35.54], [-2.11, 7.69, 35.55], [-0.12, 0.62, 35.49], [1.86, 3.41, 33.46], [-0.13, 4.98, 33.42], [-0.13, 10.48, 33.41], [-2.12, 3.43, 33.35], [-0.1, 0.68, 31.37], [-2.0, 7.78, 31.26], [1.85, 7.7, 31.28], [-0.06, 6.16, 31.21], [-2.16, 3.51, 29.26], [-0.22, 10.78, 29.14], [-0.09, 4.83, 29.12], [1.89, 3.38, 29.05], [-0.03, 6.16, 27.06], [2.17, 7.37, 27.59], [-2.11, 7.46, 27.11], [0.01, 0.35, 26.78]], "relaxed_positions_A": [[-0.02, 5.58, 7.16], [1.96, 2.8, 7.17], [-0.01, 2.8, 9.91], [1.97, 5.59, 9.91], [0.0, 0.0, 12.79], [1.98, 2.79, 12.79], [0.0, 2.79, 15.58], [-1.98, 5.59, 15.58], [0.0, 0.0, 18.37], [1.98, 2.79, 18.37], [-0.05, 2.79, 21.18], [-1.93, 5.64, 21.1], [0.02, 0.06, 23.88], [2.02, 3.04, 24.67], [3.94, 5.58, 7.16], [1.96, 8.39, 7.17], [-0.01, 8.39, 9.91], [-1.99, 5.59, 9.91], [0.0, 5.59, 12.79], [-1.98, 2.79, 12.79], [0.0, 8.38, 15.58], [1.98, 5.59, 15.58], [0.0, 5.59, 18.37], [1.98, 8.38, 18.37], [0.08, 8.39, 21.22], [1.93, 5.52, 21.16], [-0.04, 5.56, 24.03], [-1.96, 2.81, 23.97], [-0.1, 0.6, 48.83], [-2.25, 7.35, 47.67], [1.96, 7.15, 47.8], [-0.14, 6.06, 48.29], [-2.24, 3.39, 46.2], [-0.12, 10.81, 46.51], [-0.22, 4.79, 46.2], [1.9, 3.55, 46.03], [-0.14, 6.17, 44.14], [1.87, 7.71, 44.0], [-2.08, 7.67, 44.05], [-0.08, 0.58, 44.08], [1.86, 3.42, 41.99], [-0.12, 4.98, 41.95], [-0.13, 10.49, 41.94], [-2.12, 3.43, 41.88], [-0.14, 0.63, 39.86], [-2.1, 7.78, 39.8], [1.84, 7.69, 39.8], [-0.11, 6.21, 39.75], [-2.09, 3.42, 37.72], [-0.12, 10.57, 37.68], [-0.13, 4.9, 37.67], [1.83, 3.43, 37.61], [-0.14, 6.22, 35.59], [1.85, 7.78, 35.53], [-2.11, 7.69, 35.54], [-0.11, 0.62, 35.48], [1.86, 3.42, 33.45], [-0.12, 4.98, 33.41], [-0.13, 10.49, 33.4], [-2.12, 3.43, 33.34], [-0.11, 0.67, 31.34], [-2.02, 7.78, 31.25], [1.85, 7.7, 31.27], [-0.07, 6.17, 31.19], [-2.16, 3.5, 29.24], [-0.2, 10.78, 29.11], [-0.09, 4.83, 29.1], [1.9, 3.39, 29.04], [-0.03, 6.15, 27.03], [2.16, 7.35, 27.56], [-2.11, 7.48, 27.09], [0.02, 0.36, 26.75]], "largest_force_eV_per_A": 0.017}, "notes_on_the_results": {"warnings": ["The comparison with measurements had no search of the whole zone, and took every spin–orbit shift from r²SCAN, so it doesn't test how the edges of TlBr are found here."]}, "run_times": ["structure search with the learned potential PET-MAD and D3 (72 atoms): 103 s on 16 vCPUs (AMD EPYC).", "r²SCAN+rVV10 potentials and edges of a bulk crystal in our DFT code, 2 runs (2 to 8 atoms): 5 to 7 s each on 16 vCPUs (AMD EPYC, Intel Xeon).", "HSE06 band edges of a bulk crystal in our DFT code, 2 runs (2 to 8 atoms): 5 to 20 s each on 16 vCPUs (AMD EPYC).", "r²SCAN+rVV10 relaxation of a slab in our DFT code, 3 runs (28 to 72 atoms): 34 to 126 s each on 16 vCPUs (AMD EPYC, Intel Xeon).", "r²SCAN+rVV10 single point of a slab in our DFT code, 3 runs (28 to 72 atoms): 10 to 66 s each on 16 vCPUs (AMD EPYC).", "HSE06 band edges of TlBr, at listed points and over the zone, in our DFT code (2 atoms): 7 s on 16 vCPUs (AMD EPYC).", "HSE06 band edges of TlBr over the zone, without and with spin–orbit coupling, each started from r²SCAN, in our DFT code (2 atoms): 58 s on 16 vCPUs (Intel Xeon).", "HSE06 band edges of AgInS₂, at listed points and over the zone, in our DFT code (8 atoms): 19 s on 16 vCPUs (AMD EPYC)."]}